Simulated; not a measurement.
{"series": "Bi at the grain boundaries of Mo (bcc)", "what_changes": "the boundary", "about": "These values are gathered from the members' own records, and the series may have further members that aren't given here. A pair of members is compared in the methods that have both. The methods disagree on it if two put it in opposite orders, each by more than any stated margin, and it's otherwise too close to tell if one is within that margin. Signs are counted likewise. A percentage is null where the mean size is within the margin. Agreement between methods doesn't show that they're right.", "quantities": [{"quantity": "segregation energy, in eV: the guest's lowest form at the boundary less its lowest in the bulk, so negative where it's bound", "methods_and_checks": ["r²SCAN relaxations, from a learned potential's search, with the other methods as single points on those structures, scaled to their own lattices. They're at 0 K, with one guest in a small periodic cell. In our tests on 14 cases in metals, twice the area moved the lowest segregation energy by 0.04 eV on average (6% of the mean size, and at most 0.20 eV), and the change in the work of separation by 0.05 eV on average (5% of the mean size, and at most 0.39 eV). Harder searches on other potentials found a form over 0.05 eV lower, in the bulk or at the boundary, in none of 40 random cases, and on the faces in 1 of 40. This sort missed its lab check, of segregation energies in metals. Differences between guests' enthalpies in one metal were off by 0.43 eV, or 139% of their measured size. The median of three of our higher-energy boundaries stood for a polycrystal. Ours is the lowest site's energy at 0 K, while a measurement is made hot, and averages over many sites."], "members": [{"member": "Σ3 (112)[1-10] symmetric tilt boundary", "r²SCAN": -0.47, "PBEsol": -0.44, "RPBE": -0.45}, {"member": "Σ3 (110) twist boundary", "r²SCAN": -0.32, "PBEsol": -0.29, "RPBE": -0.31}, {"member": "Σ5 (310)[001] symmetric tilt boundary", "r²SCAN": -1.28, "PBEsol": -1.27, "RPBE": -1.28}, {"member": "Σ13 (431)[-111] symmetric tilt boundary", "r²SCAN": -1.34, "PBEsol": -1.33, "RPBE": -1.33}, {"member": "Σ11 (332)[1-10] symmetric tilt boundary", "r²SCAN": -1.41, "PBEsol": -1.4, "RPBE": -1.39}, {"member": "Σ13 (510)[001] symmetric tilt boundary", "r²SCAN": -1.93, "PBEsol": -1.92, "RPBE": -1.9}, {"member": "Σ7 (321)[-111] symmetric tilt boundary", "r²SCAN": -1.64, "PBEsol": -1.63, "RPBE": -1.64}, {"member": "Σ3 (111)[1-10] symmetric tilt boundary", "r²SCAN": -1.76, "PBEsol": -1.58, "RPBE": -1.64}, {"member": "Σ17 (530)[001] symmetric tilt boundary", "r²SCAN": -1.43, "PBEsol": -1.41, "RPBE": -1.42}, {"member": "Σ9 (114)[1-10] symmetric tilt boundary", "r²SCAN": -1.97, "PBEsol": -1.95, "RPBE": -1.95}, {"member": "Σ19 (116)[1-10] symmetric tilt boundary", "r²SCAN": -2.05, "PBEsol": -2.06, "RPBE": -2.02}, {"member": "Σ5 (210)[001] symmetric tilt boundary", "r²SCAN": -1.48, "PBEsol": -1.42, "RPBE": -1.43}, {"member": "Σ9 (221)[1-10] symmetric tilt boundary", "r²SCAN": -1.93, "PBEsol": -1.89, "RPBE": -1.92}, {"member": "Σ5 (001) twist boundary", "r²SCAN": -1.29, "PBEsol": -1.24, "RPBE": -1.26}], "agreement": {"margin": 0.05, "all methods": {"on_each_member's_sign": {"agree": 14, "disagree": 0}, "on_each_pair's_order": {"agree": 81, "disagree": 0, "too_close_to_tell": 10}}, "PBEsol against r²SCAN": {"on_each_member's_sign": {"agree": 14, "disagree": 0}, "on_each_pair's_order": {"agree": 82, "disagree": 0, "too_close_to_tell": 9}, "mean_difference": 0.0336, "mean_absolute_difference_as_percent_of_the_mean_size": 2.4, "mean_absolute_difference_in_changes_between_members_as_percent_of_their_mean_size": 7.2}, "RPBE against r²SCAN": {"on_each_member's_sign": {"agree": 14, "disagree": 0}, "on_each_pair's_order": {"agree": 81, "disagree": 0, "too_close_to_tell": 10}, "mean_difference": 0.0257, "mean_absolute_difference_as_percent_of_the_mean_size": 1.8, "mean_absolute_difference_in_changes_between_members_as_percent_of_their_mean_size": 4.9}}}, {"quantity": "change in the ideal work of separation, in eV for each guest, when the boundary is parted into two free faces, with the guest in its lowest form on or just under either face", "methods_and_checks": ["r²SCAN relaxations, from a learned potential's search, with the other methods as single points on those structures, scaled to their own lattices. They're at 0 K, with one guest in a small periodic cell. In our tests on 14 cases in metals, twice the area moved the lowest segregation energy by 0.04 eV on average (6% of the mean size, and at most 0.20 eV), and the change in the work of separation by 0.05 eV on average (5% of the mean size, and at most 0.39 eV). Harder searches on other potentials found a form over 0.05 eV lower, in the bulk or at the boundary, in none of 40 random cases, and on the faces in 1 of 40. This sort passed its lab check, of the sign of a guest's effect on cohesion in metals. Most of those measurements are loose, and the size of the change is unchecked."], "members": [{"member": "Σ3 (112)[1-10] symmetric tilt boundary", "r²SCAN": -4.05, "PBEsol": -3.88, "RPBE": -3.9}, {"member": "Σ3 (110) twist boundary", "r²SCAN": -3.83, "PBEsol": -3.64, "RPBE": -3.76}, {"member": "Σ5 (310)[001] symmetric tilt boundary", "r²SCAN": -3.45, "PBEsol": -3.3, "RPBE": -3.26}, {"member": "Σ13 (431)[-111] symmetric tilt boundary", "r²SCAN": -3.33, "PBEsol": -3.16, "RPBE": -3.16}, {"member": "Σ11 (332)[1-10] symmetric tilt boundary", "r²SCAN": -3.27, "PBEsol": -3.15, "RPBE": -3.1}, {"member": "Σ13 (510)[001] symmetric tilt boundary", "r²SCAN": -2.83, "PBEsol": -2.62, "RPBE": -2.63}, {"member": "Σ7 (321)[-111] symmetric tilt boundary", "r²SCAN": -3.01, "PBEsol": -2.84, "RPBE": -2.82}, {"member": "Σ3 (111)[1-10] symmetric tilt boundary", "r²SCAN": -2.8, "PBEsol": -2.75, "RPBE": -2.73}, {"member": "Σ17 (530)[001] symmetric tilt boundary", "r²SCAN": -3.41, "PBEsol": -3.22, "RPBE": -3.21}, {"member": "Σ9 (114)[1-10] symmetric tilt boundary", "r²SCAN": -2.95, "PBEsol": -2.76, "RPBE": -2.76}, {"member": "Σ19 (116)[1-10] symmetric tilt boundary", "r²SCAN": -2.7, "PBEsol": -2.52, "RPBE": -2.52}, {"member": "Σ5 (210)[001] symmetric tilt boundary", "r²SCAN": -3.45, "PBEsol": -3.29, "RPBE": -3.28}, {"member": "Σ9 (221)[1-10] symmetric tilt boundary", "r²SCAN": -2.95, "PBEsol": -2.86, "RPBE": -2.76}, {"member": "Σ5 (001) twist boundary", "note": "The host's moves on the faces count from a stored cell, which moves by up to 0.5 Å with no guest.", "r²SCAN": -3.63, "PBEsol": -3.46, "RPBE": -3.4}], "agreement": {"margin": 0.05, "all methods": {"on_each_member's_sign": {"agree": 14, "disagree": 0}, "on_each_pair's_order": {"agree": 81, "disagree": 0, "too_close_to_tell": 10}}, "PBEsol against r²SCAN": {"on_each_member's_sign": {"agree": 14, "disagree": 0}, "on_each_pair's_order": {"agree": 83, "disagree": 0, "too_close_to_tell": 8}, "mean_difference": 0.158, "mean_absolute_difference_as_percent_of_the_mean_size": 4.8, "mean_absolute_difference_in_changes_between_members_as_percent_of_their_mean_size": 9.7}, "RPBE against r²SCAN": {"on_each_member's_sign": {"agree": 14, "disagree": 0}, "on_each_pair's_order": {"agree": 83, "disagree": 0, "too_close_to_tell": 8}, "mean_difference": 0.169, "mean_absolute_difference_as_percent_of_the_mean_size": 5.2, "mean_absolute_difference_in_changes_between_members_as_percent_of_their_mean_size": 9.9}}}]}